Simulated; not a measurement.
{"formula": "La4Sn2Bi", "space_group": "I-42d", "property": "magnetic ordering temperature, exchange couplings and magnons", "method": {"name": "r²SCAN linear response, with a classical Monte Carlo", "program": "The DFT code and UppASD 6.0.2"}, "notes": ["The spins are turned slightly, with all the electrons free to relax, and the energy is mapped on E = −Σ J e·e over pairs of unit vectors, so a positive J favours parallel spins.", "The Curie–Weiss temperature is much rougher than an ordering temperature, and can have the wrong sign where couplings compete.", "A coupling's neighbours are the number of such pairs that an atom of its first site has, on average.", "The values leave out spin–orbit coupling."], "caution": "Some of these results are doubtful; see the notes after them.", "structure": {"cell": {"a": 9.863, "c": 9.858}, "sites": [["La", "16e", 0.0715, 0.1785, 0.309], ["Sn", "8d", 0.3729, 0.25, 0.125], ["Bi", "4a", 0, 0, 0]], "relaxed_in": "r²SCAN", "starting_structure": "a guess, made by putting other elements into another crystal's structure, and relaxing or resizing it with learned potentials"}, "values": {"curie_temperature_K": 60, "mean_field_temperature_K": 66, "curie_weiss_temperature_K": 66, "model_keeps_the_order": true, "magnon_bandwidth_meV": 219, "spin_wave_stiffness_meV_Å2": 1360, "exchange_stiffness_pJ_per_m": 1.8, "mean_spins_with_what_they_induce_μB": {"La": 0.2}, "chief_couplings": [{"pair": "La–La", "distance_Å": 3.75, "neighbours": 1, "J_meV": 1.18}, {"pair": "La–La", "distance_Å": 3.79, "neighbours": 1, "J_meV": 1.73}, {"pair": "La–La", "distance_Å": 3.89, "neighbours": 1, "J_meV": 1.44}, {"pair": "La–La", "distance_Å": 4.27, "neighbours": 2, "J_meV": 0.59}, {"pair": "La–La", "distance_Å": 4.62, "neighbours": 2, "J_meV": 0.45}, {"pair": "La–La", "distance_Å": 4.74, "neighbours": 2, "J_meV": 0.51}]}, "ground_state": {"method": "r²SCAN", "program": "dft", "energy_above_hull_meV_per_atom": 3, "magnetic_order": "ferromagnetic", "kind_of_order_is_decided_in_this_method": false}, "notes_on_the_results": {"notes": ["No d or f shell in it has a moment of over 0.25 μB, so the model takes the atoms with the largest moments for its spins. Such moments needn't act as rigid spins, so its temperatures may be far off.", "In this calculation it is a metal.", "All of one atom's couplings add up to: La +17.1 meV. The model fades them out between 12 and 24 Å, and each sum is of the faded ones, though the chief couplings are given whole. Couplings that aren't listed change these sums markedly.", "In the model this order is stable against every small turn, so no spiral, canting or other order lies lower.", "Moments this small change their size as they turn, which the model leaves out, so the temperatures may be wrong by a factor of two or more.", "The magnons are from linear spin-wave theory without anisotropy. The higher magnons would be broadened by the electrons' spin flips. The model holds these small moments at a fixed size, so its magnons may be far off.", "The response is on a k-mesh of 216 points, with a smearing of 0.1 eV.", "A metal's distant couplings converge slowly. In our test on 142 metals of up to 16 atoms, by the force theorem, a k-mesh 1.5 times as fine, with the couplings faded out by 36 Å, changed the mean-field temperature by a median 1%. It changed those stiffnesses and magnon speeds that we would give as values by a median 3%, and one in ten by over 14%, and it reversed the order's stability against small turns in 9 of the metals.", "The remaining notes are on the crystal's structure and ground state.", "The magnetic order is undecided, since the lowest states are too close to rank with confidence. DFT often gives a metal weak moments that the real one lacks, so this one's may not be real."]}, "run_times": {"this_property": ["r²SCAN single point (14 atoms, 32 k-points, spin-polarised, light settings): 32 s on 4 vCPUs (AMD EPYC).", "r²SCAN single point with exchange couplings (14 atoms, 6×6×6 k-mesh, spin-polarised): 10 min on 60 vCPUs (Intel Xeon).", "UppASD, classical Heisenberg Monte Carlo temperature scan with the model's ground state and spin waves (8 spins and 3,808 couplings per cell, supercells of some thousands of spins): 5.8 min on 2 vCPUs (AMD EPYC).", "Together these used 10 vCPU-hours."]}}